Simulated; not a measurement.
{"title": "Diffusion of H through Ta, as an interstitial", "series": ["H in elemental metals, between the sites", "Light impurities in Ta, between the sites"], "method": "Plane-wave PAW DFT in VASP 6.6.1, in a neutral periodic cell of the ideal crystal, of fixed size, with no spin–orbit coupling. The supercells have no spin, though PBEsol tested the guest's main structures for a moment. The learned potentials PET-OMat-S 1.0 and PET-MAD-S 1.6 proposed structures and shaped the optimiser's steps, and give none of the values. r²SCAN relaxed them with quicker settings: a coarse 2×2×2 k-mesh, a smearing of 0.2 eV, a cutoff of 400 eV, and softer PAW datasets, some with fewer semicore shells. Those also gave the guest's force constants, by central differences with the host held still. Its final energies are single points at 500 eV, with the recommended or harder datasets, on a 4×4×4 mesh in the coarse mesh's density (Harris's energy), extrapolated from a smearing of 0.1 eV to none. For those each structure was given any symmetry that it had within 0.1 Å, and stretched to those datasets' lattice, which was relaxed at 800 eV. r²SCAN+rVV10, PBEsol and RPBE gave single points at those structures on the coarse mesh, stretched to each one's own lattice (for r²SCAN+rVV10 only to first order, by the pressure), and take r²SCAN's correction for the mesh and its force constants. Each relaxed its own gases and elements.", "search": "Between them the potentials found 2 forms and tried 54 paths. r²SCAN's runs on those that could matter numbered 2 for single points, 1 for relaxations and 1 for searches for saddles. Each new saddle that converged was followed down to its ends. Twenty random cases were searched again, harder and from another seed but with the same potentials. They gave no path that was over 0.02 eV (1%) lower. The guest may push out a host atom that stays near, but the crystal has no other defect. In a real film, grain boundaries are often much faster than the lattice.", "definitions": "A migration barrier is the highest saddle of the lowest path found on which the guest can travel without end in those directions, over its lowest form. Directions are on the conventional cell's three axes. The diffusivity is a lone interstitial's, from harmonic transition-state theory for each hop found, summed over the crystal's network of them. It counts only the guest's own vibrations, and leaves out the host's, tunnelling, recrossing, expansion, melting and changes of phase. The theory fails where a barrier is under a few kT, and an error of 0.1 eV is 0.75 decades at 400 °C. The activation energy and D₀ are those of the tangent to ln D against 1/kT. The permeability is the interstitials' steady flux times a film's thickness, with 1 bar of each named gas on one side and no guest on the other. It assumes a dilute solution, surfaces in equilibrium with the gases, and that no compound of the guest forms, so under a reactive gas it's only a coefficient, to be scaled down to the guest's real activity. A relaxation volume is the defect's swelling of the crystal at a fixed shape: the rise in the cell's pressure times its volume, over the bulk modulus for an even scaling of the perfect crystal. A free crystal's can differ much where the crystal is anisotropic or its atoms shift under pressure, and a small one even in sign. The strain energy is roughly what the even swelling would release, and hasn't been taken off.", "known_errors": "The main method was set against measurements of hydrogen in metals: 7 activation energies were off by 22% on average (0.05 eV, at worst 0.19, and 5 too high), and their changes between hosts by 44%, with the right sign in 11 of the 12 large ones; 6 diffusivities were off by 0.3 decades on average (at worst 0.6, and 4 too high). That missed our marks for the activation energies. Any other quantity here is unchecked. In tests, a still finer mesh moved barriers by up to 0.04 eV (3%) in eight cases, harder datasets at 600 eV by up to 0.01 eV (1%) in six, and a self-consistent density by as much in five. The fine mesh's own correction can be 0.2 eV (about 10%), so the path that the coarse one chose may not be quite the lowest. The cell's size wasn't tested. Relaxation volumes come from the coarse mesh, and were up to 12% off for five interstitials, and probably about 20% for copper's vacancy, though one doubtful test gave 50%. A hop that seemed to lie well under the highest had only one single point, which can miss its top.", "host": {"name": "Ta", "structure": "body-centred cubic", "space_group": "Im-3m (229)", "r²SCAN lattice constants, Å": [3.308, 3.308, 3.308], "r²SCAN bulk modulus, under a uniform stretch with no relaxation, GPa": 202, "supercell": "108 sites, about 14 Å or more from their images"}, "traps": "In r²SCAN, a vacancy binds this guest by 0.29 eV. Such traps lower the effective diffusivity, but not the steady permeation by interstitials.", "values": {"migration barrier in all three dimensions, eV": {"static": {"r²SCAN": 0.19, "r²SCAN+rVV10": 0.19, "PBEsol": 0.18, "RPBE": 0.18}, "with zero-point energies": {"r²SCAN": 0.15, "r²SCAN+rVV10": 0.15, "PBEsol": 0.14, "RPBE": 0.14}}, "agreement": "r²SCAN, r²SCAN+rVV10, PBEsol and RPBE put the lowest static barrier from 0.18 to 0.19 eV, a spread of 5% of r²SCAN's value.", "diffusivity": {"log₁₀ D, with D in m²/s": {"100 °C": {"r²SCAN": -9.1, "r²SCAN+rVV10": -9.2, "PBEsol": -9.0, "RPBE": -9.0}, "400 °C": {"r²SCAN": -8.1, "r²SCAN+rVV10": -8.1, "PBEsol": -8.0, "RPBE": -8.0}, "800 °C": {"r²SCAN": -7.5, "r²SCAN+rVV10": -7.5, "PBEsol": -7.5, "RPBE": -7.5}}, "activation energy at 400 °C, eV": {"r²SCAN": 0.19, "r²SCAN+rVV10": 0.19, "PBEsol": 0.18, "RPBE": 0.18}, "log₁₀ D₀ at 400 °C, with D₀ in m²/s": {"r²SCAN": -6.7, "r²SCAN+rVV10": -6.7, "PBEsol": -6.7, "RPBE": -6.7}}, "r²SCAN's diffusivity of deuterium over that of H": {"100 °C": 0.66, "400 °C": 0.71, "800 °C": 0.71}, "log₁₀ of the permeability, in atoms m⁻¹ s⁻¹": {"under H₂": {"100 °C": {"r²SCAN": 22.7, "r²SCAN+rVV10": 23.1, "PBEsol": 23.0, "RPBE": 19.8}, "400 °C": {"r²SCAN": 21.1, "r²SCAN+rVV10": 21.4, "PBEsol": 21.3, "RPBE": 19.5}, "800 °C": {"r²SCAN": 20.4, "r²SCAN+rVV10": 20.6, "PBEsol": 20.5, "RPBE": 19.4}}}}, "the lowest form, in r²SCAN": {"form": "The guest lies 1.85 Å from the nearest site, which is one of Ta.", "guest's nearest atoms' distances, Å": {"Ta": [1.92, 1.92, 1.92, 1.92]}, "guest's Bader charge, e": -0.7, "guest's Bader volume, Å³": 4.3, "quanta of the guest's vibrations, meV": [132, 176, 176], "relaxation volume, Å³": 2.7, "strain energy of the fixed cell, eV": 0.0, "atoms around the guest (x y z from it, Å)": "Ta 0.00 -1.71 -0.86; Ta -1.71 0.00 0.86; Ta 0.00 1.71 -0.86; Ta 1.71 0.00 0.86; Ta 1.66 0.00 -2.51; Ta 0.00 -1.66 2.51; Ta 0.00 1.66 2.51; Ta -1.66 0.00 -2.51"}, "the highest saddle for travel in all three dimensions, in r²SCAN": {"on a hop in which": "the guest moves 1.17 Å", "form": "The guest lies 1.73 Å from the nearest site, which is one of Ta.", "guest's nearest atoms' distances, Å": {"Ta": [1.86, 1.86, 1.89, 2.4, 2.4]}, "guest's Bader charge, e": -0.69, "guest's Bader volume, Å³": 4.4, "quanta of the guest's vibrations across the path, meV": [164, 237], "relaxation volume, Å³": 2.7, "strain energy of the fixed cell, eV": 0.0, "atoms around the guest (x y z from it, Å)": "Ta -1.77 -0.39 0.39; Ta 1.77 -0.39 0.39; Ta 0.00 1.34 -1.34; Ta 0.00 -2.02 -1.29; Ta 0.00 1.29 2.02; Ta 0.00 -2.04 2.04; Ta 1.66 -0.36 -2.95; Ta -1.66 2.95 0.36; Ta 1.66 2.95 0.36; Ta -1.66 -0.36 -2.95"}, "path": {"about": "These hops can be repeated without end, with any steps between forms that differ by under 0.35 Å, which are taken to have no barrier and aren't listed. Energies here are r²SCAN's with the quicker settings, which can be 0.1 eV or more off, over form A, which is the lowest. A form with no energy wasn't fully relaxed in DFT, and its shape may be a learned potential's.", "forms": {"A": {"energy, eV": 0.0, "form": "The guest lies 1.85 Å from the nearest site, which is one of Ta.", "guest's nearest atoms' distances, Å": {"Ta": [1.92, 1.92, 1.92, 1.92]}}}, "hops": [{"from": "A", "to": "A", "in which": "the guest moves 1.17 Å", "top, eV": 0.18}]}, "run_times": ["a perfect crystal, relaxed in r²SCAN in VASP, 3 runs (1 atoms): 37 to 83 s each on 32 vCPUs (AMD EPYC, Intel Xeon).", "a perfect crystal, relaxed in PBEsol in VASP, 2 runs (1 atoms): 37 to 65 s each on 32 vCPUs (AMD EPYC, Intel Xeon).", "a perfect crystal, relaxed in RPBE in VASP, 2 runs (1 atoms): 53 to 56 s each on 32 vCPUs (AMD EPYC).", "a perfect crystal, relaxed in r²SCAN+rVV10 in VASP, 2 runs (1 atoms): 51 to 73 s each on 32 vCPUs (AMD EPYC).", "a reference gas, relaxed in r²SCAN in VASP, with its vibrations (2 atoms): 197 s on 16 vCPUs (AMD EPYC).", "a reference gas, relaxed in PBEsol in VASP, with its vibrations (2 atoms): 195 s on 16 vCPUs (AMD EPYC).", "a reference gas, relaxed in RPBE in VASP, with its vibrations (2 atoms): 90 s on 16 vCPUs (AMD EPYC).", "a reference gas, relaxed in r²SCAN+rVV10 in VASP, with its vibrations (2 atoms): 550 s on 16 vCPUs (AMD EPYC).", "single points in r²SCAN and r²SCAN+rVV10 in VASP, with Bader charges by critic2, and r²SCAN's levels on the fine mesh, 3 runs (108 to 109 atoms): 4,610 to 7,932 s each on 32 vCPUs (AMD EPYC).", "a PBEsol single point in VASP, on the coarse mesh, 3 runs (108 to 109 atoms): 838 to 1,259 s each on 16 vCPUs (AMD EPYC, Intel Xeon).", "a RPBE single point in VASP, on the coarse mesh, 3 runs (108 to 109 atoms): 1,314 to 1,674 s each on 16 vCPUs (AMD EPYC, Intel Xeon).", "a search for forms and paths with the learned potential PET-OMat-S 1.0, which only proposes structures (109 atoms): 431 s on 8 vCPUs (AMD EPYC).", "a search for forms and paths with the learned potential PET-MAD-S 1.6, which only proposes structures (109 atoms): 769 s on 8 vCPUs (AMD EPYC).", "the choice of the next runs, with any further paths from the learned potential PET-OMat-S 1.0, 3 runs: 2 s each on 4 vCPUs (AMD EPYC, Intel Xeon).", "a r²SCAN single point in VASP, to screen a proposed structure, 2 runs (109 atoms): 1,570 to 3,269 s each on 16 vCPUs (AMD EPYC, Intel Xeon).", "a r²SCAN relaxation in VASP, with the guest's force constants (109 atoms): 3,624 s on 32 vCPUs (AMD EPYC).", "a r²SCAN search for a saddle in VASP, with the guest's force constants and a descent to its ends (109 atoms): 4,079 s on 32 vCPUs (AMD EPYC).", "PBEsol single points in VASP, with and without spin, 2 runs (109 atoms): 3,715 to 4,702 s each on 16 vCPUs (AMD EPYC)."]}